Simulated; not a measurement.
{"material": "P6₃/mmc MoS₂(0001) on P-3m1 GeSb₄Te₇(0001)", "family": "junctions of semiconductors and insulators", "design": {"substrate": "GeSb4Te7", "film": "MoS2", "fit": 1}, "method": "Our DFT code. r²SCAN+rVV10 with PAW at 480 eV and a dipole correction, on two stoichiometric slabs that meet at one interface, in vacuum. A metal's slab is about 12 Å thick, and another's about 18 to 22 Å, or less in the densest crystals. The learned potential PET-MAD, with D3, thins the strained film, relaxes each slab's far face, and searches the placings of a few stored endings. It moves a magnetic metal, and some other magnets, only as a whole, and those thin as a usual metal does. For up to three pairs of endings, DFT then relaxes up to 6 Å on each side of the interface, with the rest of the film rigid, and the same atoms of each slab alone. The values are those of the pair with the highest work of separation less the cost of its two cuts, which is the potential's less what the bare slabs gain in DFT. Band edges are the unstrained bulk crystals' in HSE06, plus spin–orbit shifts from r²SCAN in VASP where an element is as heavy as Cu (in a magnet, only with Se, Br, Te or I). They are lined up by the atoms' potentials in each slab's middle, and followed to the interface along any field there. Where a metal's carriers enter r²SCAN's own bands, they are read just behind the relaxed atoms. The crystals were relaxed once beforehand in VASP's r²SCAN+rVV10, and PET-MAD ranked their faces.", "check_against_measurements": {"summary": "The valence offsets were compared with published measurements on 103 pairs, whatever face was measured, and the conduction offsets on 40, many of them derived from measured gaps. They were 0.91 and 0.93 eV off (root mean square). Half of the valence offsets were within 0.38 eV, but 19 missed by over 1 eV, and the worst by 3.9 eV. Sorted afterwards, those with a face that is said to be made neutral by a partly filled plane, or with a warning of a field, did no better than predicting no change, and those with a gap of over 6 eV were about 1.2 eV off. The work and the dipole are unchecked. About a fifth of the library was added after this comparison: most of its magnets, ordered alloys and semimetals, every crystal of over 24 atoms, and those with Pr, Nd or a noble gas.", "properties": {"valence offset": {"bar": "missed, with a mean error in a change of 0.92 eV, against a bar of 0.35 and 1.76 for predicting no change", "least_change_taken_as_resolved": "0.95 eV"}, "conduction offset": {"bar": "missed, with a mean error in a change of 0.70 eV, against a bar of 0.35 and 1.42 for predicting no change", "least_change_taken_as_resolved": "0.95 eV"}}}, "no_result": "The band edges of bulk GeSb₄Te₇ couldn't be calculated, so no DFT was run on the interface. The electrons did not reach self-consistency.", "run_times": ["structure search with the learned potential PET-MAD and D3 (132 atoms): 173 s on 16 vCPUs (AMD EPYC).", "r²SCAN+rVV10 potentials and edges of a bulk crystal in our DFT code, 2 runs (6 to 12 atoms): 5 to 17 s each on 16 vCPUs (AMD EPYC, Intel Xeon).", "HSE06 band edges of a bulk crystal in our DFT code, 2 runs (6 to 12 atoms): 6 to 36 s each on 16 vCPUs (AMD EPYC)."]}